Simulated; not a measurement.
{"formula": "La6OsCl10", "space_group": "P-1", "property": "effective masses", "method": {"name": "r²SCAN+rVV10 without spin–orbit coupling or phonons, as the bare bands' conductivity masses, averaged over each edge's carriers at 300 K", "program": "The DFT code and BoltzTraP2 26.3.1"}, "notes": ["A carrier's mass is the harmonic mean over directions.", "The distance to the next band is the least at one k-point, among the states within 0.1 eV of the edge.", "Spin–orbit coupling on its heavy atoms can change the masses markedly.", "Coordinates of k are in the reciprocal axes of the conventional cell."], "caution": "Some of these results are doubtful; see the notes after them.", "structure": {"cell": {"a": 7.439, "b": 9.485, "c": 9.232, "alpha": 120.12, "beta": 98.58, "gamma": 107.84}, "sites": [["La", "2i", -0.0162, 0.6257, 0.8198], ["La", "2i", 0.1602, 0.0661, 0.7625], ["La", "2i", 0.372, 0.1631, 0.2365], ["Os", "1a", 0, 0, 0], ["Cl", "2i", 0.1533, 0.4099, 0.9119], ["Cl", "2i", 0.1665, 0.7086, 0.5796], ["Cl", "2i", 0.2379, 0.0197, 0.4375], ["Cl", "2i", 0.4493, 0.5247, 0.3321], ["Cl", "2i", 0.4315, 0.8276, 0.0299]], "relaxed_in": "r²SCAN+rVV10", "starting_structure": "a guess, made by putting other elements into another crystal's structure, and relaxing or resizing it with learned potentials"}, "values": {"electron_mass_mₑ": 3.2, "electron_masses_by_direction_mₑ": {"at 18° from [111]": 2.1, "at 16° from [11−1]": 3.6, "at 12° from [1−10]": 5.8}, "electron_density_of_states_mass_mₑ": 4.8, "effective_density_of_conduction_states_at_300_K_per_cm3": 2.6e+20, "conduction_bottom_at": "near k = (−0.08, 0.26, 0.33)", "distance_to_the_next_conduction_band_eV": 0.52, "hole_mass_mₑ": 5.7, "hole_masses_by_direction_mₑ": {"at 6° from c": 2.5, "at 22° from the normal to the ac plane": 12, "at 6° from the normal to the bc plane": 27}, "hole_density_of_states_mass_mₑ": 7.6, "effective_density_of_valence_states_at_300_K_per_cm3": 5.3e+20, "valence_top_at": "near k = (0.26, −0.47, 0.06)", "distance_to_the_next_valence_band_eV": 0.17}, "ground_state": {"method": "r²SCAN+rVV10", "program": "dft", "energy_above_hull_meV_per_atom": 29, "magnetic_order": "none"}, "notes_on_the_results": {"notes": ["HSE06 puts the conduction bottom at zone-boundary point k = (0.5, −0.5, 0.5), so the electrons' masses may differ from these.", "HSE06 puts the valence top at zone-boundary point k = (0.5, −0.5, 0), so the holes' masses may differ from these.", "The gap of these bands, 0.22 eV, is well under HSE06's with spin–orbit coupling, 0.65, but HSE06 can overstate the gaps of such compounds, so either may be the nearer.", "The remaining notes are on the crystal's structure and ground state.", "The crystal's relaxation moved far from the starting structure.", "Started from a learned potential's guess instead, DFT relaxes the crystal into another form, with space group P-1 and 29.43 Å³ per atom, which is 14 meV per atom lower, and which the energy above the hull doesn't count.", "In r²SCAN+rVV10, a gap as narrow as this crystal's is often half the real one, or less."], "on_the_method": {"known_error": "We have no test on bands as narrow as its electrons' and holes', whose masses depend strongly on the functional, and whose real carriers often hop as small polarons."}}, "run_times": {"this_property": ["r²SCAN+rVV10 single point with band energies, 6 runs (17 atoms, 60 k-points): from 18 s (bands at 2 k-points) to 69 s (bands at 320 k-points) on 16 vCPUs, summing to 3.4 min.", "BoltzTraP2, band interpolation and Boltzmann transport (17 atoms, 3 bands, 399 irreducible k-points): 4 s on 4 vCPUs (Intel Xeon).", "Together these used 54 vCPU-minutes."]}}